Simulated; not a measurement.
{"property": "binding of a point defect to a dislocation", "host": "W", "host_structure": "bcc", "dislocation": "⟨100⟩ edge dislocation", "burgers_vector": "⟨100⟩, 3.15 Å long", "line": "⟨011⟩", "glide_plane": "{011}", "defect": "interstitial H", "series": ["Interstitials at the ⟨100⟩ edge dislocation in W, by defect", "Interstitial H at the dislocations of W, by dislocation", "Interstitial H at the ⟨100⟩ edge dislocation in bcc elements, by host"], "definition": "The defect's energy in the perfect crystal less that at its best place found at the core, each over the same cell without it, so that a positive value means attraction. The defect is defined by the atoms added and removed, and may take any shape.", "cell": "A periodic cell of 588 atoms, 8.9 Å long along the line, has two straight dislocations of opposite sign. Each lies 20 Å from the nearest other, and the cell was strained to cancel its mean normal stresses across the line, which leaves shear stresses of up to 0.7 GPa. One dislocation takes the defect.", "method": "Plane-wave PAW DFT in our DFT code, at 0 K, with no vibrations or spin–orbit coupling. Every run has a cutoff of 330 eV (the middle of its fade, and below the program's default for many elements), with our DFT code's larger frozen core for W, and Gaussian smearing of 0.25 eV. PBEsol relaxed the structures, at its own lattice. The values in r²SCAN and RPBE are single points on those, scaled to each one's own volume. Each supercell's energy follows our DFT code's search for lower electronic states, magnetic ones included. The reference is a perfect supercell of 252 atoms with the same length along the line. Forces are under 0.02 eV/Å, with the atoms over 11 Å across the line from the defect held, on a 1×1×2 k-mesh that is shifted by a quarter step. Half-shifted meshes of 2×2×7 and 3×3×7 in the two cells, run from the same moments with no new search, change PBEsol's binding by -0.03 eV, which is added to each method's value. They also decide between places within 0.08 eV.", "search": "At the core the learned potential PET-MAD made 88 relaxations, from unlike hollows and other places and from random leaps. DFT relaxed 4 structures: the lowest of those. The perfect crystal was searched likewise, with 2 in DFT.", "known_errors": "This kind of calculation narrowly missed its check against measurements. r²SCAN gave 9 of 13 bindings within a factor of 1.5 (median error 18%), while H in Al, N in Fe, O in Ta and Ag in Al were 36 to 70% too weak. Differences between like cases had 13 of 16 signs right, but a median error of 53%, where 50% was allowed. That covers only the hosts Al, Fe, Ni, Cu, Ag, Ta and W. In a test with embedded-atom potentials, this cell bound a vacancy 3% more strongly in W and 0% more strongly in Fe than a cell over twice as wide. In 5 DFT repeats, a line at least half as long again changed the binding by 0.015 eV (3%) on average. In 11 random cases, a search twice as wide and from another seed changed none by over 0.03 eV (3%). On nine bindings in Al, Cu, Mo and W, eight of them in smaller cells, r²SCAN in VASP differed by 0.012 eV (2%) on average, and by at most 0.035 eV (9%). On 27 in Al, Nb and Ta it differed by 0.029 eV (4%) on average, and most for Fe, whose moments differed too: by 0.12 eV (14%) in Ta, and by 0.23 eV in Nb, where our DFT code found no binding. In 58 tests of r²SCAN, PBEsol and RPBE on small cells, these settings gave forces within 0.5% of those at 600 eV with the default cores.", "binding_energy_eV": {"PBEsol": 1.29, "r²SCAN": 1.33, "RPBE": 1.22}, "agreement": "All find attraction. They span 0.11 eV, or 9% of their mean size.", "by_place": {"about": "PBEsol's binding at each unlike place that it relaxed, on the relaxations' mesh, plus the finer meshes' change of the best place's binding. So the other rows can be 0.1 eV off.", "columns": ["x from the core's middle (Å)", "y", "the clean site's volume (% over the crystal's)", "nearest atoms", "binding (eV)"], "rows": [[0.0, 1.8, 14.2, "4 W at 1.97–2.04 Å", 1.29], [0.5, 1.2, 15.2, "3 W at 1.87–2.14 Å", 1.15], [-1.1, 1.2, 16.1, "3 W at 1.96–2.08 Å", 1.13]]}, "structures_in_PBEsol": {"about": "Of the main states. Atoms are given in Å from the guest, with z along the line, and at the core y normal to {011}. The crystal's nearest neighbours are 2.73 Å apart. An interstitial's clean site is the six nearest atoms of the clean cell. A Löwdin charge depends on its basis, and suits only a comparison of the two places.", "clean_core": {"atoms_unlike_the_crystal's_by_common_neighbour_analysis_in_4.46_ang_of_line": {"other": 10}}, "at_the_core": {"ang_from_the_core's_middle": 1.8, "side": "away from the extra half-plane (stretched)", "clean_site's_Voronoi_volume_percent_over_the_crystal's": 14.2, "nearest_atoms": "4 W at 1.97–2.04 Å", "host_atoms_that_moved_over_0.3_bonds": 0, "Lowdin_charge_e": -0.16, "moment_added_to_the_cell_muB": 0.0, "atoms": ["H 0.00 0.00 0.00", "W -0.92 1.32 1.13", "W 0.98 1.29 -1.13", "W -1.52 -0.62 -1.17", "W 1.49 -0.78 1.15", "W 2.78 1.44 1.11", "W -0.64 -3.09 -1.13", "W -3.15 -0.57 1.10", "W 3.13 -0.70 -1.12", "W -2.89 1.56 -1.13", "W 0.74 -3.24 1.10", "W -0.73 1.23 -3.35", "W 0.88 1.26 3.33", "W -1.49 -0.61 3.35", "W -2.04 -2.92 1.11", "W 1.45 -0.78 -3.36", "W 0.83 3.49 1.11", "W -0.86 3.50 -1.13", "W 2.13 -3.07 -1.13"]}, "in_the_perfect_crystal": {"nearest_atoms": "4 W at 1.83 Å", "host_atoms_that_moved_over_0.3_bonds": 0, "Lowdin_charge_e": -0.12, "moment_added_to_the_cell_muB": 0.0, "atoms": ["H 0.00 0.00 0.00", "W 0.00 0.58 -1.73", "W 1.63 0.58 0.58", "W 0.00 -1.74 0.58", "W -1.64 0.58 0.58", "W 1.58 -1.68 -1.68", "W 0.00 0.56 2.80", "W -1.59 -1.68 -1.68", "W 0.00 2.80 0.56", "W 3.16 0.56 -1.67", "W 3.16 -1.68 0.56", "W 1.58 2.79 -1.67", "W 1.58 -1.67 2.79", "W -1.58 2.79 -1.67", "W -3.16 0.56 -1.67", "W -1.58 -1.67 2.79", "W -3.16 -1.68 0.56"]}}, "run_times": ["PBEsol relaxation of the host alone in the dipole's cell, with a search for lower electronic states, in our DFT code (588 atoms): 131 s on one H200.", "a search of a defect's sites and shapes, with the learned potential PET-MAD, 2 runs (252 to 588 atoms): 238 to 444 s each on 16 vCPUs (AMD EPYC).", "PBEsol relaxation of the defect in the dipole's cell, with a search for lower electronic states, in our DFT code, 4 runs (589 atoms): 120 to 136 s each on one H100.", "PBEsol single point of the host alone in the dipole's cell, on a finer mesh, in our DFT code (588 atoms): 66 s on one H200.", "PBEsol single point of the defect in the dipole's cell, on a finer mesh, in our DFT code (589 atoms): 68 s on one H100.", "r²SCAN single point of the defect in the dipole's cell, with a search for lower electronic states, in our DFT code (589 atoms): 180 s on one H100.", "r²SCAN single point of the host alone in the dipole's cell, with a search for lower electronic states, in our DFT code (588 atoms): 182 s on one H200.", "RPBE single point of the defect in the dipole's cell, with a search for lower electronic states, in our DFT code (589 atoms): 103 s on one H100.", "RPBE single point of the host alone in the dipole's cell, with a search for lower electronic states, in our DFT code (588 atoms): 100 s on one H200.", "PBEsol relaxation of the host alone in the perfect supercell, with a search for lower electronic states, in our DFT code (252 atoms): 553 s on 16 vCPUs (AMD EPYC).", "PBEsol relaxation of the defect in the perfect supercell, with a search for lower electronic states, in our DFT code, 2 runs (253 atoms): 29 to 30 s each on one H100.", "PBEsol single point of the host alone in the perfect supercell, on a finer mesh, in our DFT code (252 atoms): 38 s on one H200.", "PBEsol single point of the defect in the perfect supercell, on a finer mesh, in our DFT code (253 atoms): 27 s on one H100.", "r²SCAN single point of the defect in the perfect supercell, with a search for lower electronic states, in our DFT code (253 atoms): 38 s on one H100.", "r²SCAN single point of the host alone in the perfect supercell, with a search for lower electronic states, in our DFT code (252 atoms): 1,137 s on 16 vCPUs (AMD EPYC).", "RPBE single point of the defect in the perfect supercell, with a search for lower electronic states, in our DFT code (253 atoms): 25 s on one H100.", "RPBE single point of the host alone in the perfect supercell, with a search for lower electronic states, in our DFT code (252 atoms): 642 s on 16 vCPUs (AMD EPYC)."]}